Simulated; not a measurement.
{"series": "Reactions with GeH4 in the gas: [3+2] addition, by its H–GeH3, at a precursor's O", "what_changes": "the precursor, which may be a fragment of one or the product of its earlier exchanges, and may never have been made", "about": "These values are gathered from the members' own records, and the series may have further members that aren't given here. A pair of members is compared in the methods that have both. The methods disagree on it if two put it in opposite orders, each by more than any stated margin, and it's otherwise too close to tell if one is within that margin. Signs are counted likewise. A percentage is null where the mean size is within the margin. Agreement between methods doesn't show that they're right.", "quantities": [{"quantity": "the reaction's enthalpy at 298 K, in kJ/mol", "methods_and_checks": ["Single points in def2-TZVPD in PySCF, on ωB97X-D3(BJ) structures (or in a few cases ωB97X-V's) that the learned potential OrbMol-v2 proposed, with harmonic thermal terms. Each is one reaction of free molecules in the gas, which was listed by rule, and the pair may react faster in another way. Against measurements on small molecules, ωB97M-V missed three of our five marks. Its reaction enthalpies are off by 7 kJ/mol on average (8%) in 27 cases with no transition metal, which passed, and by 20 (24%) in 14 with one, which missed. Its 16 rates of abstraction are off threefold on average, which passed. Its 12 other rates are off twentyfold, and their changes between like cases by 106%, which missed. The worst are its only two of transition metals: Ti(NMe2)4 with NH3 is ten million times too slow, for no known reason, and Fe(CO)4 with H2, which changes spin, 20,000 times too fast. Its 20 activation energies are off by 7 kJ/mol (42%), which missed. In that order CCSD(T), which lacks that Ti case, is off by 6%, 16%, elevenfold, eightfold and 21%. Four more cases have no calculated rate. Nearly all the rates are of silanes and germanes, and none is of Mo, W, Ru, Rh or Ir, nor of an exchange between centres, a silylation, an addition to an oxo or a transfer of O."], "members": [{"member": "MoO2Br2 + GeH4 → Mo(GeH3O)(OH)Br2 (Mo(GeH3O)(OH)Br2 as a triplet)", "note": "Its own record has doubts.", "ωB97M-V": -47.2, "PW6B95-D3(BJ)": -26.2, "PBE0-D3(BJ)": -27.5, "r²SCAN-D4": 18.9}, {"member": "MoO2Cl2 + GeH4 → Mo(GeH3O)(OH)Cl2 (Mo(GeH3O)(OH)Cl2 as a triplet)", "note": "Its own record has doubts.", "ωB97M-V": -40.3, "PW6B95-D3(BJ)": -20.3, "PBE0-D3(BJ)": -21.2, "r²SCAN-D4": 24.9}, {"member": "OsO4 + GeH4 → OsO2(GeH3O)(OH)", "note": "Its own record has doubts.", "ωB97M-V": -183.5, "PW6B95-D3(BJ)": -149.4, "PBE0-D3(BJ)": -139.9, "r²SCAN-D4": -86.1}, {"member": "RuO4 + GeH4 → RuO2(GeH3O)(OH)", "note": "Its own record has doubts.", "ωB97M-V": -303.6, "PW6B95-D3(BJ)": -264.1, "PBE0-D3(BJ)": -251.5, "r²SCAN-D4": -179.5}, {"member": "WO2Cl2 + GeH4 → W(GeH3O)(OH)Cl2 (W(GeH3O)(OH)Cl2 as a triplet)", "note": "Its own record has doubts.", "ωB97M-V": 54.0, "PW6B95-D3(BJ)": 74.2, "PBE0-D3(BJ)": 68.1, "r²SCAN-D4": 102.7}], "agreement": {"margin": 4.0, "all methods": {"on_each_member's_sign": {"agree": 3, "disagree": 2}, "on_each_pair's_order": {"agree": 10, "disagree": 0}}, "PW6B95-D3(BJ) against ωB97M-V": {"on_each_member's_sign": {"agree": 5, "disagree": 0}, "on_each_pair's_order": {"agree": 10, "disagree": 0}, "mean_difference": 27.0, "mean_absolute_difference_as_percent_of_the_mean_size": 21.4, "mean_absolute_difference_in_changes_between_members_as_percent_of_their_mean_size": 6.2}, "PBE0-D3(BJ) against ωB97M-V": {"on_each_member's_sign": {"agree": 5, "disagree": 0}, "on_each_pair's_order": {"agree": 10, "disagree": 0}, "mean_difference": 29.7, "mean_absolute_difference_as_percent_of_the_mean_size": 23.6, "mean_absolute_difference_in_changes_between_members_as_percent_of_their_mean_size": 11.7}, "r²SCAN-D4 against ωB97M-V": {"on_each_member's_sign": {"agree": 3, "disagree": 2}, "on_each_pair's_order": {"agree": 10, "disagree": 0}, "mean_difference": 80.3, "mean_absolute_difference_as_percent_of_the_mean_size": 63.9, "mean_absolute_difference_in_changes_between_members_as_percent_of_their_mean_size": 21.3}}}, {"quantity": "the enthalpy of the fastest path's highest saddle over the free reactants at 298 K, in kJ/mol", "methods_and_checks": ["Single points in def2-TZVPD in PySCF, on ωB97X-D3(BJ) structures (or in a few cases ωB97X-V's) that the learned potential OrbMol-v2 proposed, with harmonic thermal terms. Each is one reaction of free molecules in the gas, which was listed by rule, and the pair may react faster in another way. Against measurements on small molecules, ωB97M-V missed three of our five marks. Its reaction enthalpies are off by 7 kJ/mol on average (8%) in 27 cases with no transition metal, which passed, and by 20 (24%) in 14 with one, which missed. Its 16 rates of abstraction are off threefold on average, which passed. Its 12 other rates are off twentyfold, and their changes between like cases by 106%, which missed. The worst are its only two of transition metals: Ti(NMe2)4 with NH3 is ten million times too slow, for no known reason, and Fe(CO)4 with H2, which changes spin, 20,000 times too fast. Its 20 activation energies are off by 7 kJ/mol (42%), which missed. In that order CCSD(T), which lacks that Ti case, is off by 6%, 16%, elevenfold, eightfold and 21%. Four more cases have no calculated rate. Nearly all the rates are of silanes and germanes, and none is of Mo, W, Ru, Rh or Ir, nor of an exchange between centres, a silylation, an addition to an oxo or a transfer of O."], "members": [{"member": "OsO4 + GeH4 → OsO2(GeH3O)(OH)", "note": "Its own record has doubts.", "ωB97M-V": 67.0, "PW6B95-D3(BJ)": 56.4, "PBE0-D3(BJ)": 50.4, "r²SCAN-D4": 51.0}, {"member": "RuO4 + GeH4 → RuO2(GeH3O)(OH)", "note": "Its own record has doubts.", "ωB97M-V": 27.9, "PW6B95-D3(BJ)": 19.0, "PBE0-D3(BJ)": 14.2, "r²SCAN-D4": 15.8}], "agreement": {"margin": 4.0, "all methods": {"on_each_member's_sign": {"agree": 2, "disagree": 0}, "on_each_pair's_order": {"agree": 1, "disagree": 0}}, "PW6B95-D3(BJ) against ωB97M-V": {"on_each_member's_sign": {"agree": 2, "disagree": 0}, "on_each_pair's_order": {"agree": 1, "disagree": 0}, "mean_difference": -9.75, "mean_absolute_difference_as_percent_of_the_mean_size": 20.5, "mean_absolute_difference_in_changes_between_members_as_percent_of_their_mean_size": 4.3}, "PBE0-D3(BJ) against ωB97M-V": {"on_each_member's_sign": {"agree": 2, "disagree": 0}, "on_each_pair's_order": {"agree": 1, "disagree": 0}, "mean_difference": -15.2, "mean_absolute_difference_as_percent_of_the_mean_size": 31.9, "mean_absolute_difference_in_changes_between_members_as_percent_of_their_mean_size": 7.4}, "r²SCAN-D4 against ωB97M-V": {"on_each_member's_sign": {"agree": 2, "disagree": 0}, "on_each_pair's_order": {"agree": 1, "disagree": 0}, "mean_difference": -14.0, "mean_absolute_difference_as_percent_of_the_mean_size": 29.6, "mean_absolute_difference_in_changes_between_members_as_percent_of_their_mean_size": 10.0}}}]}